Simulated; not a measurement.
{"series": "Core-level shifts of Rh in monoclinic HfO₂", "what_changes": "its site, its partner and the charge", "about": "These values are gathered from the members' own records, and the series may have further members that aren't given here. A pair of members is compared in the methods that have both. The methods disagree on it if two put it in opposite orders, each by more than any stated margin, and it's otherwise too close to tell if one is within that margin. Signs are counted likewise. A percentage is null where the mean size is within the margin. Agreement between methods doesn't show that they're right.", "quantities": [{"quantity": "its Rh 3d shift, against the line of Rh_Hf(-1) in the same crystal, in eV", "methods_and_checks": ["Each is a ΔSCF shift in VASP, with a whole core hole, on r²SCAN's structure in a cell of 144 sites, and is positive for a higher binding energy. A small v is a vacancy. This method missed its lab check: r²SCAN's shifts of hosts' atoms were a mean 56% off those measured for the same bonds at surfaces, at interfaces and in films, mostly too large at charged defects and too small at neutral ones, and its shifts of guests were 89% off. That of Si–H in silicon had the wrong sign, and no metal's line was checked."], "members": [{"member": "Rh_Hf(-3)", "note": "The Rh has 4 O at 1.99 to 2.10 Å and 1 Hf at 2.70 Å.", "r²SCAN": -3.25, "HSE06": -3.75, "PBEsol": -2.88}, {"member": "Rh_i(+1)", "note": "The Rh has 4 O at 2.04 Å and 2 Hf at 2.51 Å.", "r²SCAN": -1.29, "HSE06": -1.67, "PBEsol": -0.98}, {"member": "Rh_i(+3)", "note": "The Rh has 6 O at 2.01 to 2.16 Å and 2 Hf at 2.59 Å. With the hole the lowest empty level lies only 0.16 eV in PBEsol above the highest filled one, at this k-point. So some charge may have fallen towards that hole, or another final state may lie close by, and this shift is less sure.", "r²SCAN": 1.78, "HSE06": 1.8, "PBEsol": 1.79}, {"member": "Rh_i(-1)", "note": "The Rh has 4 O at 2.02 to 2.50 Å and 5 Hf at 2.55 to 2.83 Å.", "r²SCAN": -3.7, "HSE06": -4.43, "PBEsol": -3.14}], "agreement": {"margin": 0.1, "all methods": {"on_each_member's_sign": {"agree": 4, "disagree": 0}, "on_each_pair's_order": {"agree": 6, "disagree": 0}}, "HSE06 against r²SCAN": {"on_each_member's_sign": {"agree": 4, "disagree": 0}, "on_each_pair's_order": {"agree": 6, "disagree": 0}, "mean_difference": -0.397, "mean_absolute_difference_as_percent_of_the_mean_size": 16.3, "mean_absolute_difference_in_changes_between_members_as_percent_of_their_mean_size": 12.9}, "PBEsol against r²SCAN": {"on_each_member's_sign": {"agree": 4, "disagree": 0}, "on_each_pair's_order": {"agree": 6, "disagree": 0}, "mean_difference": 0.313, "mean_absolute_difference_as_percent_of_the_mean_size": 12.5, "mean_absolute_difference_in_changes_between_members_as_percent_of_their_mean_size": 9.3}}}]}